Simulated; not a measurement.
{"material": "P4/mmm TiAl(110) on P-4m2 AlInAs₂(100) [zincblende (110)]", "family": "metals on semiconductors and insulators", "design": {"substrate": "AlInAs2", "film": "TiAl", "fit": 1}, "method": "One abrupt interface between two stoichiometric slabs in vacuum, at 0 K, with the film strained to the substrate. Indices are on the axes of each space group's standard setting. Each crystal was relaxed beforehand in r²SCAN+rVV10 in VASP. The learned potential PET-MAD ranked its faces and endings, and with D3 chose the arrangement, and but for magnetic metals and some other magnets set the film's thinning and inner displacements and each slab's far face, which DFT holds as they are. r²SCAN+rVV10 in our DFT code (PAW, 480 eV, dipole correction) relaxed up to 6 Å on each side of the interface, and the same atoms of each slab alone, for up to three pairs of endings. The values are those of the pair with the highest work of separation less the cost of its two cuts, which is the potential's less what the bare slabs gain in DFT. Band edges are those of the unstrained bulk crystals in HSE06, plus any spin–orbit shift from r²SCAN in VASP, lined up by the atoms' potentials in each slab's middle, and followed to the interface along any field there.", "check_against_measurements": {"summary": "The barriers were compared with published measurements on 249 pairs, whatever face was measured and with a pair's two barriers related by its measured gap, and were 0.45 eV off for electrons and 0.53 for holes (root mean square), with the largest misses on wide gaps. Their differences between two substrates under one metal beat predicting none, though for electrons only narrowly without the gaps of over 5 eV, but those between two metals on one substrate didn't: they were 0.44 eV off against 0.38, though 70% of those measured at 0.2 eV or more had the right sign. The works were compared with those of 62 pairs, mostly from liquid drops on ceramics or glass and then raised by 28% (the median by which the solid metals' calculated surface energies exceed their liquids' measured surface tensions), and were 0.76 J/m² too high on average, most of all on nitrides, SiC and diamond, and their differences were worse than predicting none (1.04 against 0.54 J/m²). The dipole is unchecked. Where two metals' barriers were calculated to differ by 0.65 eV or more, the measured difference was typically a third of that, so a ranking of metals is the calculation's, and may not hold in real contacts. The 25 electron barriers that were calculated at 0.6 eV or less, with 1.5 eV or more for holes, were 0.5 eV too low on average. About a fifth of the library was added after this comparison: most of its magnets, ordered alloys and semimetals, every crystal of over 24 atoms, and those with Pr, Nd or a noble gas. Eleven electron barriers with those metals, seven of them Cr's, were then 0.77 eV off, or 0.43 without Cr on BN, which was 2.2 eV too low. Three more were stopped unfinished.", "properties": {"electron barrier": {"bar": "missed, with an error in a change of substrate of 0.63 eV, against a bar of 0.40 and 1.31 for predicting no change", "least_change_taken_as_resolved": "0.65 eV"}, "hole barrier": {"bar": "missed, with an error in a change of substrate of 0.80 eV, against a bar of 0.40 and 1.71 for predicting no change", "least_change_taken_as_resolved": "0.8 eV"}}, "failed": {"a barrier's change between two metals on one substrate": "an error of 0.44 eV, against a bar of 0.40 and 0.38 for predicting no change", "work of separation": "an error in a change of 1.04 J/m², against a bar of 0.45 and 0.54 for predicting no change"}}, "known_limit": "Against measurements of liquid metals on crystals with a gap, this method's works of separation did worse than predicting no change. They are those of ideal, clean faces, and can be many times the measured ones, above all on diamond, SiC and nitrides.", "warnings": ["Under this face, AlInAs₂'s ordered cell has planes with unlike shares of In and Al, where a random alloy's are alike. So its bare levels and the values belong to this ordering and ending, and needn't be the alloy's.", "AlInAs₂ is a small ordered cell, which stands for a crystal whose mixed atoms are usually disordered. Its gap and band edges may differ from a random one's by a few tenths of an eV.", "Nothing tests how far the two crystals would react in time, or whether this interface could be grown. Other faces, endings or oxygen contents can give very different values."], "substrate": {"formula": "AlInAs2", "space_group": "P-4m2", "lattice_lengths_A": [4.14, 4.14, 5.898], "face": "(100)", "cells_in_the_ending": 1, "outer_planes_before_relaxing": "AlAs, InAs at 2.1 Å", "on_the_relaxed_bare_face": "each element's outermost atom lies at a depth of 0.0 Å for As, 0.8 Å for Al and 2.2 Å for In", "hse06_gap_eV": 1.4, "r2scan_rvv10_gap_without_spin_orbit_coupling_eV": 1.22, "spin_orbit_coupling_included": true, "bare_ionisation_energy_eV": 5.45, "bare_electron_affinity_eV": 4.05}, "film": {"formula": "TiAl", "space_group": "P4/mmm", "lattice_lengths_A": [2.806, 2.806, 4.061], "face": "(110)", "cells_in_the_ending": 1, "outer_planes_before_relaxing": "TiAl, TiAl at 2.0 Å", "on_the_relaxed_bare_face": "each element's outermost atom lies at a depth of 0.0 Å for Al and 0.0 Å for Ti", "note": "The lattice lengths are the unstrained crystal's, and the bare levels the strained film's.", "bare_work_function_eV": 4.19}, "fit": "3 cells of TiAl(110) on 2 of AlInAs₂(100), with [001] along [010], in 48.8 Å² and 84 atoms; the film is strained by +1.9% and −0.9% in the plane and −0.4% along its normal", "values": {"electron_barrier_eV": 0.33, "hole_barrier_eV": 1.07, "work_of_separation_J_per_m2": 1.66, "shortest_distance_across_A": 2.6, "interface_dipole_eV": -0.19}, "standard_errors": {"electron_barrier_eV": 0.05, "hole_barrier_eV": 0.05, "interface_dipole_eV": 0.02, "shortest_distance_across_A": 0.01}, "definitions": {"electron_barrier_eV": "The substrate's conduction edge less the Fermi level.", "hole_barrier_eV": "The Fermi level less the substrate's valence edge.", "work_of_separation_J_per_m2": "The energy to part the interface into two relaxed slabs, with the film still strained.", "shortest_distance_across_A": "The shortest distance between an atom of the substrate and one of the film.", "interface_dipole_eV": "How far joining raises the film's levels against the substrate's, from where a common vacuum level puts them.", "standard_errors": "Rough allowances for tied endings, a field in a slab, charge in r²SCAN's bands or a semimetal's gap on the k-mesh. They aren't statistical, and leave out the method's own error."}, "search": ["the learned potential PET-MAD, with D3's dispersion, relaxed 32 placings of 2 pairs of endings, and has a work of separation of 1.91 J/m² for this one", "AlInAs₂ ends, before relaxing and in one cell of its face, in AlAs, InAs at 2.1 Å", "TiAl ends, before relaxing and in one cell of its face, in TiAl, TiAl at 2.0 Å", "AlInAs₂'s indices are on its ordered cell's axes, and its (100) is the (110) face of its parent zincblende", "TiAl's (110) is (100) on the fcc-like axes that are often used for it"], "other_endings": ["in the same DFT with AlInAs₂ ending in InAs, AlAs at 2.1 Å, which ranks 0.00 J/m² behind: electron barrier 0.43 eV, hole barrier 0.97 eV, dipole −0.15 eV and work of separation 1.66 J/m², with a bare ionisation energy of 5.31 eV for AlInAs₂ and Ti–As nearest across (its joined cell's furthest atom, of As, moved 0.89 Å)", "another pair of endings ties with the first, in this ranking or in the potential's alone, so its values could have come first"], "bonding": "shortest distance across 2.60 Å (Ti–As, the film's atom first); contacts within 1.17 times their covalent radii and 0.7 Å of both atoms' shortest: Ti–As 8.2 per nm² at 2.60–2.72 Å, Al–As 4.1 per nm² at 2.68–2.74 Å, Ti–Al 8.2 per nm² at 2.69–3.04 Å, Al–Al 2.0 per nm² at 2.72 Å", "structure": {"cell_A": [[4.14, 0.0, 0.0], [0.0, 11.796, 0.0], [0.0, 0.0, 48.0]], "symbols": "In As Al As In As Al As In As Al As In As Al As In As Al As In As Al As In As Al As In As Al As In As Al As In As Al As In As Al As In As Al As Ti Al Ti Al Ti Al Ti Al Ti Al Ti Al Ti Al Ti Al Ti Al Ti Al Ti Al Ti Al Ti Al Ti Al Ti Al Ti Al Ti Al Ti Al", "substrate_atoms": 48, "positions_from_the_learned_potential_A": [[4.14, 11.36, 7.27], [2.07, 4.08, 6.61], [2.07, 2.95, 8.8], [0.0, 1.6, 8.86], [0.0, 11.78, 10.96], [2.07, 4.27, 10.92], [2.07, 2.95, 13.0], [0.0, 1.6, 13.0], [0.0, 0.0, 15.07], [2.07, 4.3, 15.07], [2.07, 2.95, 17.14], [0.0, 1.6, 17.14], [0.0, 0.0, 19.21], [2.07, 4.3, 19.21], [2.07, 2.95, 21.28], [0.0, 1.6, 21.28], [0.0, 0.0, 23.35], [2.07, 4.3, 23.35], [2.09, 2.93, 25.38], [0.03, 1.59, 25.47], [0.02, 0.01, 27.56], [1.98, 4.28, 27.43], [1.35, 3.4, 29.64], [3.36, 1.37, 29.78], [4.14, 5.46, 7.27], [2.07, 9.97, 6.61], [2.07, 8.85, 8.8], [0.0, 7.5, 8.86], [0.0, 5.88, 10.96], [2.07, 10.16, 10.92], [2.07, 8.85, 13.0], [0.0, 7.5, 13.0], [0.0, 5.9, 15.07], [2.07, 10.2, 15.07], [2.07, 8.85, 17.14], [0.0, 7.5, 17.14], [0.0, 5.9, 19.21], [2.07, 10.2, 19.21], [2.07, 8.85, 21.28], [0.0, 7.5, 21.28], [0.0, 5.9, 23.35], [2.07, 10.2, 23.35], [2.05, 8.85, 25.39], [4.11, 7.52, 25.43], [4.06, 5.92, 27.49], [2.13, 10.16, 27.47], [2.85, 8.98, 29.52], [0.72, 7.28, 29.68], [1.14, 11.17, 41.38], [3.21, 1.35, 41.39], [1.15, 9.21, 39.43], [3.22, 11.18, 39.46], [1.15, 11.18, 37.47], [3.22, 9.21, 37.47], [1.15, 9.24, 35.54], [3.22, 11.19, 35.5], [1.14, 11.19, 33.49], [3.2, 9.22, 33.57], [1.07, 9.13, 31.58], [3.19, 11.09, 31.51], [1.14, 3.31, 41.38], [3.21, 5.28, 41.39], [1.15, 1.35, 39.43], [3.22, 3.31, 39.46], [1.15, 3.31, 37.47], [3.22, 1.35, 37.47], [1.15, 1.34, 35.51], [3.22, 3.29, 35.51], [1.15, 3.31, 33.55], [3.23, 1.35, 33.5], [1.2, 1.35, 31.49], [3.27, 3.47, 31.6], [1.14, 7.24, 41.38], [3.21, 9.21, 41.39], [1.15, 5.28, 39.43], [3.22, 7.24, 39.46], [1.15, 7.24, 37.47], [3.22, 5.28, 37.47], [1.15, 5.26, 35.55], [3.21, 7.25, 35.54], [1.14, 7.23, 33.65], [3.22, 5.27, 33.59], [1.13, 5.35, 31.54], [3.19, 7.21, 31.78]], "relaxed_positions_A": [[4.14, 11.36, 7.27], [2.07, 4.08, 6.61], [2.07, 2.95, 8.8], [0.0, 1.6, 8.86], [0.0, 11.78, 10.96], [2.07, 4.27, 10.92], [2.07, 2.95, 13.0], [0.0, 1.6, 13.0], [0.0, 0.0, 15.07], [2.07, 4.3, 15.07], [2.07, 2.95, 17.14], [0.0, 1.6, 17.14], [0.0, 0.0, 19.21], [2.07, 4.3, 19.21], [2.07, 2.95, 21.28], [0.0, 1.6, 21.28], [0.0, 0.0, 23.35], [2.07, 4.3, 23.35], [2.11, 2.94, 25.41], [0.05, 1.58, 25.46], [0.08, -0.0, 27.57], [2.01, 4.31, 27.44], [1.35, 3.49, 29.68], [3.33, 1.32, 29.78], [4.14, 5.46, 7.27], [2.07, 9.97, 6.61], [2.07, 8.85, 8.8], [0.0, 7.5, 8.86], [0.0, 5.88, 10.96], [2.07, 10.16, 10.92], [2.07, 8.85, 13.0], [0.0, 7.5, 13.0], [0.0, 5.9, 15.07], [2.07, 10.2, 15.07], [2.07, 8.85, 17.14], [0.0, 7.5, 17.14], [0.0, 5.9, 19.21], [2.07, 10.2, 19.21], [2.07, 8.85, 21.28], [0.0, 7.5, 21.28], [0.0, 5.9, 23.35], [2.07, 10.2, 23.35], [2.09, 8.86, 25.4], [4.14, 7.52, 25.4], [4.09, 5.95, 27.48], [2.19, 10.16, 27.48], [2.9, 9.01, 29.57], [0.77, 7.27, 29.69], [1.11, 11.17, 41.43], [3.18, 1.34, 41.43], [1.12, 9.2, 39.47], [3.19, 11.17, 39.51], [1.12, 11.17, 37.52], [3.19, 9.2, 37.52], [1.11, 9.24, 35.58], [3.18, 11.19, 35.51], [1.11, 11.21, 33.5], [3.17, 9.22, 33.58], [1.02, 9.08, 31.6], [3.17, 11.08, 31.52], [1.11, 3.3, 41.43], [3.18, 5.27, 41.43], [1.12, 1.34, 39.47], [3.19, 3.3, 39.51], [1.12, 3.3, 37.52], [3.19, 1.34, 37.52], [1.12, 1.32, 35.56], [3.19, 3.28, 35.53], [1.13, 3.28, 33.59], [3.2, 1.33, 33.51], [1.19, 1.34, 31.44], [3.25, 3.45, 31.63], [1.11, 7.23, 41.43], [3.18, 9.2, 41.43], [1.12, 5.27, 39.47], [3.19, 7.24, 39.51], [1.12, 7.24, 37.52], [3.19, 5.27, 37.52], [1.12, 5.25, 35.6], [3.18, 7.25, 35.57], [1.1, 7.23, 33.69], [3.19, 5.25, 33.62], [1.1, 5.36, 31.6], [3.16, 7.18, 31.8]], "largest_force_eV_per_A": 0.042}, "run_times": ["structure search with the learned potential PET-MAD and D3 (84 atoms): 186 s on 16 vCPUs (AMD EPYC).", "r²SCAN+rVV10 potentials and edges of a bulk crystal in our DFT code (4 atoms): 4 s on 16 vCPUs (AMD EPYC).", "HSE06 band edges of a bulk crystal in our DFT code (4 atoms): 7 s on 16 vCPUs (AMD EPYC).", "r²SCAN+rVV10 relaxation of a slab in our DFT code, 5 runs (36 to 84 atoms): 45 to 140 s each on 16 vCPUs (AMD EPYC, Intel Xeon).", "r²SCAN+rVV10 single point of a slab in our DFT code, 5 runs (36 to 84 atoms): 36 to 161 s each on 16 vCPUs (AMD EPYC, Intel Xeon)."]}